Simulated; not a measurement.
{"series": "The ideal strength of bcc Ta in shear on (1 1 2) along [-1 -1 1], by pressure", "what_changes": "the hydrostatic pressure", "about": "These values are gathered from the members' own records, and the series may have further members that aren't given here. A pair of members is compared in the methods that have both. The methods disagree on it if two put it in opposite orders, each by more than any stated margin, and it's otherwise too close to tell if one is within that margin. Signs are counted likewise. A percentage is null where the mean size is within the margin. Agreement between methods doesn't show that they're right.", "quantities": [{"quantity": "the peak stress, in GPa", "methods_and_checks": [{"for": ["-2 GPa", "4 GPa", "8 GPa"], "about": "The ideal strength is the first peak of the true stress against the engineering strain, along a path that keeps the cell's periodicity and the symmetry that the load leaves. It is an upper bound for a crystal with no defects, and real ones usually fail far below it. Each functional followed its own path in VASP 6.6.1 (a patched build). Values of this sort haven't been checked against measurements."}, {"for": ["0 GPa"], "about": "The ideal strength is the first peak of the true stress against the engineering strain, along a path that keeps the cell's periodicity and the symmetry that the load leaves. It is an upper bound for a crystal with no defects, and real ones usually fail far below it. Each functional followed its own path in VASP 6.6.1 (a patched build). On the cases calculated so far, the main method missed its check against published measurements, most of them taken from abstracts or at second hand: a crystal's lowest limit in shear differed from the stress at an indenter's first pop-in by 38% (1.9 GPa) at the median of 22 crystals, and was the higher in 12, and the order was right in 83% of the pairs whose measurements differ by over 30%."}], "members": [{"member": "-2 GPa", "note": "In r²SCAN the path becomes unstable at about 15.9% strain and 5.79 GPa, which is 97% of its highest stress, by a soft phonon at q = (0.25, 0.25, 0.25). Beyond that the crystal would leave this path. It may fail there, or turn into a less symmetric form that carries more, which wasn't followed.", "r2SCAN": 5.97, "PBEsol": 6.73, "RPBE": 5.76}, {"member": "0 GPa", "note": "In r²SCAN the path becomes unstable at about 15.9% strain and 5.99 GPa, which is 97% of its highest stress, by a soft phonon at q = (0.25, 0.25, 0.25). Beyond that the crystal would leave this path. It may fail there, or turn into a less symmetric form that carries more, which wasn't followed.", "r2SCAN": 6.19, "PBEsol": 6.97, "RPBE": 5.98}, {"member": "4 GPa", "note": "In r²SCAN the path becomes unstable at about 15.9% strain and 6.39 GPa, which is 96% of its highest stress, by a soft phonon at q = (0.25, 0.25, 0.25). Beyond that the crystal would leave this path. It may fail there, or turn into a less symmetric form that carries more, which wasn't followed.", "r2SCAN": 6.62, "PBEsol": 7.44, "RPBE": 6.42}, {"member": "8 GPa", "note": "In r²SCAN the path becomes unstable at about 16.0% strain and 6.8 GPa, which is 96% of its highest stress, by a soft phonon at q = (0.25, 0.25, 0.25). Beyond that the crystal would leave this path. It may fail there, or turn into a less symmetric form that carries more, which wasn't followed.", "r2SCAN": 7.06, "PBEsol": 7.91, "RPBE": 6.86}], "agreement": {"margin": 0.2, "all methods": {"on_each_member's_sign": {"agree": 4, "disagree": 0}, "on_each_pair's_order": {"agree": 6, "disagree": 0}}, "PBEsol against r2SCAN": {"on_each_member's_sign": {"agree": 4, "disagree": 0}, "on_each_pair's_order": {"agree": 6, "disagree": 0}, "mean_difference": 0.803, "mean_absolute_difference_as_percent_of_the_mean_size": 12.4, "mean_absolute_difference_in_changes_between_members_as_percent_of_their_mean_size": 8.4}, "RPBE against r2SCAN": {"on_each_member's_sign": {"agree": 4, "disagree": 0}, "on_each_pair's_order": {"agree": 6, "disagree": 0}, "mean_difference": -0.205, "mean_absolute_difference_as_percent_of_the_mean_size": 3.2, "mean_absolute_difference_in_changes_between_members_as_percent_of_their_mean_size": 1.1}}}, {"quantity": "the strain at the peak, in per cent", "methods_and_checks": [{"for": ["-2 GPa", "4 GPa", "8 GPa"], "about": "The ideal strength is the first peak of the true stress against the engineering strain, along a path that keeps the cell's periodicity and the symmetry that the load leaves. It is an upper bound for a crystal with no defects, and real ones usually fail far below it. Each functional followed its own path in VASP 6.6.1 (a patched build). Values of this sort haven't been checked against measurements."}, {"for": ["0 GPa"], "about": "The ideal strength is the first peak of the true stress against the engineering strain, along a path that keeps the cell's periodicity and the symmetry that the load leaves. It is an upper bound for a crystal with no defects, and real ones usually fail far below it. Each functional followed its own path in VASP 6.6.1 (a patched build). On the cases calculated so far, the main method missed its check against published measurements, most of them taken from abstracts or at second hand: a crystal's lowest limit in shear differed from the stress at an indenter's first pop-in by 38% (1.9 GPa) at the median of 22 crystals, and was the higher in 12, and the order was right in 83% of the pairs whose measurements differ by over 30%."}], "members": [{"member": "-2 GPa", "note": "In r²SCAN the path becomes unstable at about 15.9% strain and 5.79 GPa, which is 97% of its highest stress, by a soft phonon at q = (0.25, 0.25, 0.25). Beyond that the crystal would leave this path. It may fail there, or turn into a less symmetric form that carries more, which wasn't followed.", "r2SCAN": 19.0, "PBEsol": 19.6, "RPBE": 19.1}, {"member": "0 GPa", "note": "In r²SCAN the path becomes unstable at about 15.9% strain and 5.99 GPa, which is 97% of its highest stress, by a soft phonon at q = (0.25, 0.25, 0.25). Beyond that the crystal would leave this path. It may fail there, or turn into a less symmetric form that carries more, which wasn't followed.", "r2SCAN": 19.1, "PBEsol": 19.7, "RPBE": 19.1}, {"member": "4 GPa", "note": "In r²SCAN the path becomes unstable at about 15.9% strain and 6.39 GPa, which is 96% of its highest stress, by a soft phonon at q = (0.25, 0.25, 0.25). Beyond that the crystal would leave this path. It may fail there, or turn into a less symmetric form that carries more, which wasn't followed.", "r2SCAN": 19.3, "PBEsol": 19.8, "RPBE": 19.3}, {"member": "8 GPa", "note": "In r²SCAN the path becomes unstable at about 16.0% strain and 6.8 GPa, which is 96% of its highest stress, by a soft phonon at q = (0.25, 0.25, 0.25). Beyond that the crystal would leave this path. It may fail there, or turn into a less symmetric form that carries more, which wasn't followed.", "r2SCAN": 19.5, "PBEsol": 19.8, "RPBE": 19.4}], "agreement": {"margin": 2.0, "all methods": {"on_each_member's_sign": {"agree": 4, "disagree": 0}, "on_each_pair's_order": {"agree": 0, "disagree": 0, "too_close_to_tell": 6}}, "PBEsol against r2SCAN": {"on_each_member's_sign": {"agree": 4, "disagree": 0}, "on_each_pair's_order": {"agree": 0, "disagree": 0, "too_close_to_tell": 6}, "mean_difference": 0.5, "mean_absolute_difference_as_percent_of_the_mean_size": 2.6, "mean_absolute_difference_in_changes_between_members_as_percent_of_their_mean_size": null}, "RPBE against r2SCAN": {"on_each_member's_sign": {"agree": 4, "disagree": 0}, "on_each_pair's_order": {"agree": 0, "disagree": 0, "too_close_to_tell": 6}, "mean_difference": 0.0, "mean_absolute_difference_as_percent_of_the_mean_size": 0.3, "mean_absolute_difference_in_changes_between_members_as_percent_of_their_mean_size": null}}}]}